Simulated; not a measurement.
{"material": "F-43m ZnS(110) on Pn-3m Cu₂O(110)", "family": "junctions of semiconductors and insulators", "design": {"substrate": "Cu2O", "film": "ZnS", "fit": 1}, "method": "One abrupt interface between two stoichiometric slabs in vacuum, at 0 K, with the film strained to the substrate. Indices are on the axes of each space group's standard setting. Each crystal was relaxed beforehand in r²SCAN+rVV10 in VASP. The learned potential PET-MAD ranked its faces and endings, and with D3 chose the arrangement, and but for magnetic metals and some other magnets set the film's thinning and inner displacements and each slab's far face, which DFT holds as they are. r²SCAN+rVV10 in our DFT code (PAW, 480 eV, dipole correction) relaxed up to 6 Å on each side of the interface, and the same atoms of each slab alone, for up to three pairs of endings. The values are those of the pair with the highest work of separation less the cost of its two cuts, which is the potential's less what the bare slabs gain in DFT. Band edges are those of the unstrained bulk crystals in HSE06, plus any spin–orbit shift from r²SCAN in VASP, lined up by the atoms' potentials in each slab's middle, and followed to the interface along any field there.", "check_against_measurements": {"summary": "The valence offsets were compared with published measurements on 103 pairs, whatever face was measured, and the conduction offsets on 40, many of them derived from measured gaps. They were 0.91 and 0.93 eV off (root mean square). Half of the valence offsets were within 0.38 eV, but 19 missed by over 1 eV, and the worst by 3.9 eV. Sorted afterwards, those with a face that is said to be made neutral by a partly filled plane, or with a warning of a field, did no better than predicting no change, and those with a gap of over 6 eV were about 1.2 eV off. The work and the dipole are unchecked. About a fifth of the library was added after this comparison: most of its magnets, ordered alloys and semimetals, every crystal of over 24 atoms, and those with Pr, Nd or a noble gas.", "properties": {"valence offset": {"bar": "missed, with a mean error in a change of 0.92 eV, against a bar of 0.35 and 1.76 for predicting no change", "least_change_taken_as_resolved": "0.95 eV"}, "conduction offset": {"bar": "missed, with a mean error in a change of 0.70 eV, against a bar of 0.35 and 1.42 for predicting no change", "least_change_taken_as_resolved": "0.95 eV"}}}, "known_limit": "Our DFT code often warns that a k-mesh, which is shifted off Γ, lacks the crystal's symmetry. For 107 bulk crystals with that warning, the HSE06 gaps were within 0.1 eV of VASP's. Its effect on the slabs is untested.", "warnings": ["Nothing tests how far the two crystals would react in time, or whether this interface could be grown. Other faces, endings or oxygen contents can give very different values."], "caution": "Some of these results are doubtful; see the notes after them.", "substrate": {"formula": "Cu2O", "space_group": "Pn-3m", "lattice_lengths_A": [4.24, 4.24, 4.24], "face": "(110)", "cells_in_the_ending": 1, "outer_planes_before_relaxing": "Cu, Cu₂O₂ at 1.5 Å, Cu₂ at 3.0 Å (the cut goes through a plane of Cu₂, and leaves it partly filled, with Cu)", "on_the_relaxed_bare_face": "each element's outermost atom lies at a depth of 0.0 Å for Cu and 0.2 Å for O", "hse06_gap_eV": 1.95, "r2scan_rvv10_gap_without_spin_orbit_coupling_eV": 0.79, "spin_orbit_coupling_included": true, "bare_ionisation_energy_eV": 5.34, "bare_electron_affinity_eV": 3.39}, "film": {"formula": "ZnS", "space_group": "F-43m", "lattice_lengths_A": [5.37, 5.37, 5.37], "face": "(110)", "cells_in_the_ending": 1, "outer_planes_before_relaxing": "ZnS, ZnS at 1.9 Å", "on_the_relaxed_bare_face": "each element's outermost atom lies at a depth of 0.0 Å for S and 0.6 Å for Zn", "note": "The lattice lengths are the unstrained crystal's, and the bare levels the strained film's.", "hse06_gap_eV": 3.4, "r2scan_rvv10_gap_without_spin_orbit_coupling_eV": 2.7, "spin_orbit_coupling_included": true, "bare_ionisation_energy_eV": 6.77, "bare_electron_affinity_eV": 3.36}, "fit": "4 cells of ZnS(110) on 3 of Cu₂O(110), with [1-10] along [1-11], in 76.3 Å² and 224 atoms; the film is strained by −3.3% and −3.3% in the plane and +2.8% along its normal", "values": {"valence_offset_eV": -1.18, "conduction_offset_eV": 0.27, "work_of_separation_J_per_m2": 0.88, "shortest_distance_across_A": 2.02, "interface_dipole_eV": 0.25, "alignment": "straddling (type I), with the lower conduction edge in Cu₂O and the higher valence edge in Cu₂O"}, "standard_errors": {}, "definitions": {"valence_offset_eV": "The film's valence edge less the substrate's.", "conduction_offset_eV": "The film's conduction edge less the substrate's.", "work_of_separation_J_per_m2": "The energy to part the interface into two relaxed slabs, with the film still strained.", "shortest_distance_across_A": "The shortest distance between an atom of the substrate and one of the film.", "interface_dipole_eV": "How far joining raises the film's levels against the substrate's, from where a common vacuum level puts them."}, "search": ["the learned potential PET-MAD, with D3's dispersion, relaxed 32 placings, and has a work of separation of 0.93 J/m² for this one", "Cu₂O ends, before relaxing and in one cell of its face, in Cu, Cu₂O₂ at 1.5 Å, Cu₂ at 3.0 Å (the cut goes through a plane of Cu₂, and leaves it partly filled, with Cu)", "ZnS ends, before relaxing and in one cell of its face, in ZnS, ZnS at 1.9 Å"], "other_endings": [], "bonding": "shortest distance across 2.02 Å (Zn–O, the film's atom first); contacts within 1.17 times their covalent radii and 0.7 Å of both atoms' shortest: Zn–O 1.3 per nm² at 2.02 Å, S–Cu 5.2 per nm² at 2.15–2.52 Å, Zn–Cu 6.6 per nm² at 2.53–2.74 Å", "structure": {"cell_A": [[4.24, 5.996, 0.0], [-8.48, 5.996, 0.0], [0.0, 0.0, 56.0]], "symbols": "Cu Cu Cu O O Cu Cu Cu Cu O O Cu Cu Cu Cu O O Cu Cu Cu Cu O O Cu Cu Cu Cu O O Cu Cu Cu Cu O O Cu Cu Cu Cu O O Cu Cu Cu Cu O O Cu Cu Cu Cu O O Cu Cu Cu Cu O O Cu Cu Cu Cu O O Cu Cu Cu Cu O O Cu Cu Cu Cu O O Cu Cu Cu Cu O O Cu Cu Cu Cu O O Cu Cu Cu Cu O O Cu Cu Cu Cu O O Cu Cu Cu Cu O O Cu Cu Cu Cu O O Cu Cu Cu Cu O O Cu Cu Cu Cu O O Cu Cu Cu Cu O O Cu Cu Cu Cu O O Cu Cu Cu Cu O O Cu Zn S Zn S Zn S Zn S Zn S Zn S Zn S Zn S Zn S Zn S Zn S Zn S Zn S Zn S Zn S Zn S Zn S Zn S Zn S Zn S Zn S Zn S Zn S Zn S Zn S Zn S Zn S Zn S Zn S Zn S Zn S Zn S Zn S Zn S Zn S Zn S Zn S Zn S Zn S Zn S", "substrate_atoms": 144, "positions_from_the_learned_potential_A": [[-2.42, 9.0, 7.08], [-5.12, 4.6, 7.9], [-0.88, 7.41, 7.89], [-4.19, 9.0, 7.74], [-1.99, 6.0, 7.77], [-3.1, 6.0, 9.21], [-3.32, 8.99, 9.4], [-1.0, 7.51, 10.76], [-5.24, 4.49, 10.75], [-4.19, 6.0, 10.71], [-2.09, 9.0, 10.78], [-3.18, 8.99, 12.23], [-3.18, 6.0, 12.23], [-5.3, 4.5, 13.73], [-1.06, 7.49, 13.73], [-4.24, 8.99, 13.73], [-2.12, 6.0, 13.73], [-3.18, 6.0, 15.23], [-3.18, 8.99, 15.23], [-1.06, 7.49, 16.73], [-5.3, 4.5, 16.73], [-4.24, 6.0, 16.73], [-2.12, 8.99, 16.73], [-3.18, 8.99, 18.23], [-3.18, 6.0, 18.23], [-5.3, 4.5, 19.73], [-1.06, 7.49, 19.73], [-4.24, 8.99, 19.73], [-2.12, 6.0, 19.73], [-3.18, 6.0, 21.23], [-3.18, 8.99, 21.23], [-1.06, 7.49, 22.73], [-5.3, 4.5, 22.73], [-4.24, 6.0, 22.73], [-2.12, 8.99, 22.73], [-3.18, 8.99, 24.23], [-3.18, 6.0, 24.23], [-5.19, 4.5, 25.69], [-0.96, 7.52, 25.7], [-4.3, 9.05, 25.65], [-1.99, 5.99, 25.61], [-3.16, 6.05, 27.01], [-3.21, 9.12, 27.13], [-1.21, 7.55, 28.41], [-5.43, 4.71, 28.51], [-4.24, 6.13, 28.46], [-2.12, 9.16, 28.55], [-7.16, 6.51, 29.48], [1.82, 3.0, 7.08], [-5.12, 10.59, 7.9], [-5.12, 7.41, 7.89], [0.05, 3.0, 7.74], [-6.23, 6.0, 7.77], [-7.34, 6.0, 9.21], [0.92, 3.0, 9.4], [-5.24, 7.51, 10.76], [-5.24, 10.48, 10.75], [-8.43, 6.0, 10.71], [-6.33, 9.0, 10.78], [1.06, 3.0, 12.23], [-7.42, 6.0, 12.23], [3.18, 4.5, 13.73], [-5.3, 7.49, 13.73], [-0.0, 3.0, 13.73], [-6.36, 6.0, 13.73], [-7.42, 6.0, 15.23], [1.06, 3.0, 15.23], [-5.3, 7.49, 16.73], [3.18, 4.5, 16.73], [0.0, 0.0, 16.73], [2.12, 3.0, 16.73], [1.06, 3.0, 18.23], [-7.42, 6.0, 18.23], [3.18, 4.5, 19.73], [-5.3, 7.49, 19.73], [-0.0, 3.0, 19.73], [-6.36, 6.0, 19.73], [-7.42, 6.0, 21.23], [1.06, 3.0, 21.23], [-5.3, 7.49, 22.73], [3.18, 4.5, 22.73], [0.0, 0.0, 22.73], [2.12, 3.0, 22.73], [1.06, 3.0, 24.23], [-7.42, 6.0, 24.23], [3.11, 4.55, 25.67], [-5.28, 7.5, 25.61], [0.04, 2.96, 25.76], [-6.28, 5.97, 25.65], [-7.53, 6.01, 26.99], [1.09, 2.95, 27.28], [-5.25, 7.63, 28.5], [3.07, 4.51, 28.37], [3.99, 6.09, 28.37], [2.1, 3.01, 28.82], [1.07, 5.54, 29.73], [-2.42, 3.0, 7.08], [-0.88, 4.6, 7.9], [-0.88, 1.41, 7.89], [-4.19, 3.0, 7.74], [2.24, 6.0, 7.77], [1.14, 6.0, 9.21], [-3.32, 3.0, 9.4], [-1.0, 1.52, 10.76], [-1.0, 4.49, 10.75], [0.05, 6.0, 10.71], [-2.09, 3.0, 10.78], [-3.18, 3.0, 12.23], [1.06, 6.0, 12.23], [-1.06, 4.5, 13.73], [-1.06, 1.5, 13.73], [-4.24, 3.0, 13.73], [2.12, 6.0, 13.73], [1.06, 6.0, 15.23], [-3.18, 3.0, 15.23], [-1.06, 1.5, 16.73], [-1.06, 4.5, 16.73], [-0.0, 6.0, 16.73], [-2.12, 3.0, 16.73], [-3.18, 3.0, 18.23], [1.06, 6.0, 18.23], [-1.06, 4.5, 19.73], [-1.06, 1.5, 19.73], [-4.24, 3.0, 19.73], [2.12, 6.0, 19.73], [1.06, 6.0, 21.23], [-3.18, 3.0, 21.23], [-1.06, 1.5, 22.73], [-1.06, 4.5, 22.73], [-0.0, 6.0, 22.73], [-2.12, 3.0, 22.73], [-3.18, 3.0, 24.23], [1.06, 6.0, 24.23], [-0.97, 4.48, 25.65], [-1.07, 1.5, 25.73], [-4.12, 3.01, 25.8], [2.04, 6.04, 25.77], [0.83, 5.94, 27.18], [-3.37, 2.92, 27.51], [-1.49, 1.44, 28.66], [-1.5, 4.35, 28.84], [-0.38, 5.83, 28.59], [-2.58, 2.84, 29.2], [-3.06, 6.68, 29.85], [-3.03, 8.64, 48.32], [-2.87, 10.77, 48.92], [-1.64, 5.42, 46.9], [-1.7, 7.71, 46.76], [-2.73, 8.43, 44.82], [-4.91, 7.72, 44.88], [-3.78, 11.42, 42.9], [-1.71, 7.71, 42.9], [-2.72, 8.42, 40.95], [-2.77, 10.71, 40.95], [-1.66, 5.42, 39.0], [-1.71, 7.71, 39.0], [-2.72, 8.42, 37.05], [-4.89, 7.71, 37.05], [-1.7, 5.44, 35.16], [-1.73, 7.72, 35.07], [-2.71, 8.37, 33.08], [-4.94, 7.78, 32.98], [-1.78, 5.44, 31.65], [-1.59, 7.66, 31.18], [1.21, 5.64, 48.32], [1.37, 7.78, 48.92], [-5.88, 8.41, 46.9], [2.54, 4.71, 46.76], [1.51, 5.43, 44.82], [-0.67, 4.73, 44.88], [0.46, 8.42, 42.9], [2.53, 4.71, 42.9], [1.52, 5.42, 40.95], [1.47, 7.71, 40.95], [-5.9, 8.42, 39.0], [2.53, 4.71, 39.0], [1.52, 5.42, 37.05], [-0.65, 4.71, 37.05], [-5.85, 8.41, 35.04], [2.54, 4.71, 35.12], [1.5, 5.51, 33.26], [-0.59, 4.61, 33.31], [-6.1, 8.5, 31.01], [2.38, 4.79, 31.27], [-5.15, 5.64, 48.32], [-4.99, 7.78, 48.92], [0.48, 8.41, 46.9], [-3.82, 4.71, 46.76], [-4.85, 5.43, 44.82], [-2.79, 10.72, 44.88], [-5.9, 8.42, 42.9], [-3.83, 4.71, 42.9], [-4.84, 5.42, 40.95], [-4.89, 7.71, 40.95], [0.46, 8.42, 39.0], [-3.83, 4.71, 39.0], [-4.84, 5.42, 37.05], [-2.77, 10.71, 37.05], [0.46, 8.43, 35.06], [-3.86, 4.73, 35.09], [-4.85, 5.49, 33.16], [-2.76, 10.67, 33.17], [0.6, 8.56, 30.89], [-3.91, 4.82, 31.22], [-0.91, 2.65, 48.32], [-0.75, 4.78, 48.92], [-3.76, 11.41, 46.9], [0.42, 1.71, 46.76], [-0.61, 2.44, 44.82], [1.45, 7.72, 44.88], [-1.66, 5.42, 42.9], [0.41, 1.71, 42.9], [-0.6, 2.43, 40.95], [-0.65, 4.71, 40.95], [-3.78, 11.42, 39.0], [0.41, 1.71, 39.0], [-0.6, 2.43, 37.05], [1.47, 7.71, 37.05], [-3.77, 11.39, 35.13], [0.45, 1.68, 35.12], [-0.61, 2.33, 33.21], [1.42, 7.78, 33.03], [-4.03, 11.58, 31.59], [0.22, 1.78, 31.08]], "relaxed_positions_A": [[-2.42, 9.0, 7.08], [-5.12, 4.6, 7.9], [-0.88, 7.41, 7.89], [-4.19, 9.0, 7.74], [-1.99, 6.0, 7.77], [-3.1, 6.0, 9.21], [-3.32, 8.99, 9.4], [-1.0, 7.51, 10.76], [-5.24, 4.49, 10.75], [-4.19, 6.0, 10.71], [-2.09, 9.0, 10.78], [-3.18, 8.99, 12.23], [-3.18, 6.0, 12.23], [-5.3, 4.5, 13.73], [-1.06, 7.49, 13.73], [-4.24, 8.99, 13.73], [-2.12, 6.0, 13.73], [-3.18, 6.0, 15.23], [-3.18, 8.99, 15.23], [-1.06, 7.49, 16.73], [-5.3, 4.5, 16.73], [-4.24, 6.0, 16.73], [-2.12, 8.99, 16.73], [-3.18, 8.99, 18.23], [-3.18, 6.0, 18.23], [-5.3, 4.5, 19.73], [-1.06, 7.49, 19.73], [-4.24, 8.99, 19.73], [-2.12, 6.0, 19.73], [-3.18, 6.0, 21.23], [-3.18, 8.99, 21.23], [-1.06, 7.49, 22.73], [-5.3, 4.5, 22.73], [-4.24, 6.0, 22.73], [-2.12, 8.99, 22.73], [-3.18, 8.99, 24.23], [-3.18, 6.0, 24.23], [-5.18, 4.49, 25.69], [-0.94, 7.53, 25.72], [-4.3, 9.05, 25.66], [-1.98, 6.0, 25.61], [-3.15, 6.08, 27.0], [-3.2, 9.14, 27.13], [-1.2, 7.58, 28.41], [-5.44, 4.75, 28.53], [-4.23, 6.15, 28.46], [-2.13, 9.2, 28.57], [-7.15, 6.46, 29.5], [1.82, 3.0, 7.08], [-5.12, 10.59, 7.9], [-5.12, 7.41, 7.89], [0.05, 3.0, 7.74], [-6.23, 6.0, 7.77], [-7.34, 6.0, 9.21], [0.92, 3.0, 9.4], [-5.24, 7.51, 10.76], [-5.24, 10.48, 10.75], [-8.43, 6.0, 10.71], [-6.33, 9.0, 10.78], [1.06, 3.0, 12.23], [-7.42, 6.0, 12.23], [3.18, 4.5, 13.73], [-5.3, 7.49, 13.73], [0.0, 3.0, 13.73], [-6.36, 6.0, 13.73], [-7.42, 6.0, 15.23], [1.06, 3.0, 15.23], [-5.3, 7.49, 16.73], [3.18, 4.5, 16.73], [0.0, 0.0, 16.73], [2.12, 3.0, 16.73], [1.06, 3.0, 18.23], [-7.42, 6.0, 18.23], [3.18, 4.5, 19.73], [-5.3, 7.49, 19.73], [0.0, 3.0, 19.73], [-6.36, 6.0, 19.73], [-7.42, 6.0, 21.23], [1.06, 3.0, 21.23], [-5.3, 7.49, 22.73], [3.18, 4.5, 22.73], [0.0, 0.0, 22.73], [2.12, 3.0, 22.73], [1.06, 3.0, 24.23], [-7.42, 6.0, 24.23], [3.1, 4.56, 25.67], [-5.28, 7.51, 25.61], [0.04, 2.95, 25.76], [-6.27, 5.97, 25.64], [-7.54, 6.03, 26.98], [1.08, 2.96, 27.28], [-5.27, 7.63, 28.53], [3.07, 4.51, 28.36], [3.99, 6.09, 28.38], [2.09, 3.01, 28.82], [1.02, 5.5, 29.79], [-2.42, 3.0, 7.08], [-0.88, 4.6, 7.9], [-0.88, 1.41, 7.89], [-4.19, 3.0, 7.74], [2.24, 6.0, 7.77], [1.14, 6.0, 9.21], [-3.32, 3.0, 9.4], [-1.0, 1.52, 10.76], [-1.0, 4.49, 10.75], [0.05, 6.0, 10.71], [-2.09, 3.0, 10.78], [-3.18, 3.0, 12.23], [1.06, 6.0, 12.23], [-1.06, 4.5, 13.73], [-1.06, 1.5, 13.73], [-4.24, 3.0, 13.73], [2.12, 6.0, 13.73], [1.06, 6.0, 15.23], [-3.18, 3.0, 15.23], [-1.06, 1.5, 16.73], [-1.06, 4.5, 16.73], [0.0, 6.0, 16.73], [-2.12, 3.0, 16.73], [-3.18, 3.0, 18.23], [1.06, 6.0, 18.23], [-1.06, 4.5, 19.73], [-1.06, 1.5, 19.73], [-4.24, 3.0, 19.73], [2.12, 6.0, 19.73], [1.06, 6.0, 21.23], [-3.18, 3.0, 21.23], [-1.06, 1.5, 22.73], [-1.06, 4.5, 22.73], [0.0, 6.0, 22.73], [-2.12, 3.0, 22.73], [-3.18, 3.0, 24.23], [1.06, 6.0, 24.23], [-0.98, 4.47, 25.67], [-1.09, 1.5, 25.74], [-4.08, 3.02, 25.83], [2.02, 6.05, 25.78], [0.83, 5.94, 27.21], [-3.33, 2.92, 27.53], [-1.49, 1.43, 28.68], [-1.47, 4.37, 28.95], [-0.39, 5.86, 28.63], [-2.55, 2.86, 29.23], [-3.1, 6.77, 29.87], [-3.04, 8.63, 48.34], [-2.87, 10.76, 48.94], [-1.65, 5.41, 46.92], [-1.71, 7.7, 46.79], [-2.73, 8.42, 44.85], [-4.91, 7.71, 44.9], [-3.78, 11.41, 42.93], [-1.71, 7.7, 42.93], [-2.72, 8.41, 40.98], [-2.77, 10.7, 40.98], [-1.66, 5.41, 39.03], [-1.71, 7.7, 39.03], [-2.72, 8.41, 37.08], [-4.89, 7.7, 37.07], [-1.69, 5.42, 35.16], [-1.72, 7.7, 35.11], [-2.71, 8.35, 33.11], [-4.94, 7.76, 33.02], [-1.72, 5.36, 31.49], [-1.6, 7.64, 31.22], [1.2, 5.63, 48.34], [1.37, 7.77, 48.94], [-5.89, 8.4, 46.92], [2.53, 4.7, 46.79], [1.5, 5.43, 44.85], [-0.67, 4.72, 44.9], [0.46, 8.41, 42.93], [2.52, 4.7, 42.93], [1.52, 5.41, 40.98], [1.47, 7.7, 40.98], [-5.9, 8.41, 39.03], [2.52, 4.7, 39.03], [1.52, 5.41, 37.08], [-0.65, 4.7, 37.07], [-5.86, 8.4, 35.06], [2.53, 4.7, 35.15], [1.49, 5.49, 33.28], [-0.61, 4.61, 33.29], [-6.09, 8.47, 31.01], [2.39, 4.76, 31.28], [-5.15, 5.63, 48.34], [-4.99, 7.77, 48.94], [0.47, 8.4, 46.92], [-3.83, 4.7, 46.79], [-4.85, 5.43, 44.85], [-2.79, 10.71, 44.9], [-5.9, 8.41, 42.93], [-3.83, 4.7, 42.93], [-4.84, 5.41, 40.98], [-4.89, 7.7, 40.98], [0.46, 8.41, 39.03], [-3.83, 4.7, 39.03], [-4.84, 5.41, 37.08], [-2.77, 10.7, 37.07], [0.47, 8.41, 35.07], [-3.86, 4.71, 35.13], [-4.84, 5.47, 33.18], [-2.76, 10.65, 33.21], [0.56, 8.57, 30.89], [-3.92, 4.82, 31.23], [-0.92, 2.64, 48.34], [-0.75, 4.77, 48.94], [-3.77, 11.4, 46.92], [0.41, 1.7, 46.79], [-0.62, 2.43, 44.85], [1.45, 7.71, 44.9], [-1.66, 5.41, 42.93], [0.41, 1.7, 42.93], [-0.6, 2.42, 40.98], [-0.65, 4.7, 40.98], [-3.78, 11.41, 39.03], [0.41, 1.7, 39.03], [-0.6, 2.42, 37.08], [1.47, 7.7, 37.07], [-3.77, 11.38, 35.15], [0.44, 1.67, 35.15], [-0.6, 2.32, 33.22], [1.42, 7.76, 33.05], [-4.02, 11.55, 31.59], [0.22, 1.76, 31.09]], "largest_force_eV_per_A": 0.041}, "notes_on_the_results": {"warnings": ["Cu₂O's bare levels, and so the dipole, are those of its partly filled plane, and may be far from a real surface's. So may the line-up, where the crystals hardly bond.", "Alone, the slab of Cu₂O has rearranged, moving an atom of Cu by 2.0 Å. Its bare levels are that slab's, and the work is measured against it."]}, "run_times": ["structure search with the learned potential PET-MAD and D3 (224 atoms): 467 s on 16 vCPUs (AMD EPYC).", "r²SCAN+rVV10 potentials and edges of a bulk crystal in our DFT code, 2 runs (2 to 6 atoms): 4 to 6 s each on 16 vCPUs (AMD EPYC).", "HSE06 band edges of a bulk crystal in our DFT code, 2 runs (2 to 6 atoms): 9 s each on 16 vCPUs (AMD EPYC, Intel Xeon).", "r²SCAN+rVV10 relaxation of a slab in our DFT code, 3 runs (80 to 224 atoms): 47 to 885 s each on 16 vCPUs (AMD EPYC, Intel Xeon).", "r²SCAN+rVV10 single point of a slab in our DFT code, 3 runs (80 to 224 atoms): 34 to 504 s each on 16 vCPUs (AMD EPYC, Intel Xeon)."]}